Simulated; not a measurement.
{"property": "nucleation of a metal on a surface: a small cluster, flat against heaped", "metal": "Rh", "atoms": 2, "substrate": "monolayer h-BN", "series": ["Rh clusters on monolayer h-BN, by the number of atoms", "Clusters of 2 atoms on monolayer h-BN, by the metal", "Clusters of 2 Rh atoms, by the substrate"], "slab": "It's one free-standing layer. Its cell has 50 atoms.", "method": "Plane-wave PAW DFT, with a dipole correction, a 2×2 k-mesh and 0.03 eV of Gaussian smearing, from which the energies are extrapolated to none. r²SCAN+rVV10 (cutoff 510 eV) chose the structures. PBEsol (510 eV) and rev-vdW-DF2 (510 eV) relaxed those again wherever they give a value, with no wider search. Each of these has its own lattice constant. HSE06+D3(BJ) (510 eV) gives single points on r²SCAN+rVV10's structures. In the DFT code each final energy had a search for lower electronic states with collinear spins, which doesn't try every magnetic order. There is no spin–orbit, zero-point or thermal term, and no vibrations were calculated. The free atom is in each method's lowest state, which needn't be the real atom's.", "search": "The learned potentials PET-MAD-S v1.6.0 and PET-OMat-S v1.0.0 (with D3) and a third one relaxed 350 random, grown and altered starts, and any that split or came within 4.3 Å of its periodic image was dropped. r²SCAN+rVV10 at 450 eV on a 1×1 k-mesh shifted off Γ began to relax 15 of their low structures, and went on with 8, of which 3 had the full settings. A potential also chose some of the relaxations' steps, but every structure here ends on DFT's own forces (at most 0.06 eV/Å, or 0.08 in the other relaxed methods).", "definitions": "A cluster is heaped if an atom sits on top of others, or stands over 1.2 Å above one and clearly further from the slab, so an upright one counts. Any other is called flat, and can be tilted, puckered or even three-dimensional. Either may be a saddle. One under which a bond of the slab has parted counts apart, as reacted. Reactions, alloying and defects weren't searched for. But for their difference, the energies are of the lower of flat and heaped, and a positive binding is a gain.", "known_errors": "This method missed our own marks against measurements. In r²SCAN+rVV10, dimers' binding on metals had a median error of 47% (0.09 eV; always guessing the measured median gives 34%), too strong in 6 of 14, with the right sign in 10 of 11 changes over 0.1 eV. Lone atoms' binding, nearly all on metals, had a median error of 26% (0.53 eV; always guessing the measured median gives 15%), too strong in 21 of 26, with the right sign in 48 of 62 changes over 0.1 eV. Whether the flat cluster of six is the lower gave the observed wetting in 50 of 59 pairs, and wrongly said 'wets' in 9 and 'does not wet' in 0, while guessing that metals alone are wetted gets 50. No nitride, silica or passivated face was among these. A search of twice the effort from another seed, on 25 random pairs of this sort, ended over 0.1 eV lower for 8 of 129 structures and as much higher for 1 (by at most 1.2 eV, or 11% of that one's binding against free atoms). It found 6 forms that the first hadn't, and missed 3. With a denser mesh (and a metal one layer thicker) or a wider sheet, the binding per atom of 12 clusters of four against free atoms moved by at most 0.09 eV (2%). Heaped less flat moved by at most 0.11 eV (10% of its mean size), but for one case whose new search missed the lowest heap, by 2.0 eV.", "energies_eV": {"heaped less flat, for the whole cluster (positive if flat is lower)": {"r²SCAN+rVV10": 0.29, "PBEsol": 0.68, "rev-vdW-DF2": 0.46, "HSE06+D3(BJ)": 0.25}, "binding per atom, against lone adatoms": {"r²SCAN+rVV10": 0.87, "PBEsol": 0.95, "rev-vdW-DF2": 0.92, "HSE06+D3(BJ)": 0.61}, "binding of the last atom, against a lone adatom": {"r²SCAN+rVV10": 1.73, "PBEsol": 1.91, "rev-vdW-DF2": 1.84, "HSE06+D3(BJ)": 1.22}, "energy per atom over the bulk metal": {"r²SCAN+rVV10": 3.92, "PBEsol": 4.03, "rev-vdW-DF2": 3.83}, "binding per atom, against free atoms": {"r²SCAN+rVV10": 1.87, "PBEsol": 2.65, "rev-vdW-DF2": 2.28, "HSE06+D3(BJ)": 1.5}}, "agreement_on_the_sign": {"heaped less flat, for the whole cluster (positive if flat is lower)": "all 4 methods agree", "binding per atom, against lone adatoms": "all 4 methods agree"}, "structures_in_r²SCAN+rVV10": {"surface_cell_ang": [[12.5, 0.0], [6.25, 10.82]], "flat": {"shape": "a line", "raised_atoms": 0, "distances_between_neighbours_ang": [2.42], "each_atom's_nearest_in_the_slab_ang": ["N 2.07, B 2.29", "B 2.20, N 2.21"], "heights_over_the_clean_slab's_highest_atom_but_H_ang": [2.21, 2.24], "largest_move_of_a_slab_atom_but_H_ang": 0.28, "bader_charge_e": 0.1, "atoms'_Hirshfeld_moments_muB": [0.7, 1.2], "moment_of_the_cell_muB": 2.0, "highest_filled_and_lowest_empty_level_on_the_mesh_from_the_vacuum_eV": [-4.14, -3.14], "binding_within_the_cluster_lifted_off_and_frozen_eV": 2.27, "binding_of_that_frozen_cluster_to_the_slab_eV": 1.46, "distance_to_its_periodic_image_ang": 10.2, "atoms_from_its_middle_ang": ["Rh -0.83 0.88 -0.02", "Rh 0.83 -0.88 0.02"], "nearest_slab_atoms_ang": ["N -0.32 0.84 -2.02", "B 0.97 0.11 -1.94", "N 0.94 -1.36 -2.13", "B -1.59 0.09 -2.03", "B -0.31 2.30 -2.08", "B -0.33 -2.07 -2.15", "B 2.20 -2.07 -2.19", "N -2.83 0.83 -2.19", "N 2.20 0.84 -2.18", "N -1.57 3.00 -2.17", "N -1.57 -1.35 -2.19", "B -2.82 2.27 -2.21"]}, "heaped": {"shape": "a line", "raised_atoms": 1, "distances_between_neighbours_ang": [2.31], "each_atom's_nearest_in_the_slab_ang": ["N 3.95", "N 2.35, B 2.41, B 2.41, N 2.61, N 2.61"], "heights_over_the_clean_slab's_highest_atom_but_H_ang": [3.88, 2.01], "largest_move_of_a_slab_atom_but_H_ang": 0.06, "bader_charge_e": 0.02, "atoms'_Hirshfeld_moments_muB": [2.3, 1.5], "moment_of_the_cell_muB": 4.0, "highest_filled_and_lowest_empty_level_on_the_mesh_from_the_vacuum_eV": [-4.62, -3.62], "binding_within_the_cluster_lifted_off_and_frozen_eV": 2.41, "binding_of_that_frozen_cluster_to_the_slab_eV": 1.03, "distance_to_its_periodic_image_ang": 11.5, "atoms_from_its_middle_ang": ["Rh 0.00 0.68 0.93", "Rh 0.00 -0.68 -0.93"], "nearest_slab_atoms_ang": ["N 0.00 0.43 -3.01", "B -1.27 -0.29 -2.94", "B 1.27 -0.29 -2.95", "N -1.25 -1.75 -2.96", "N 1.25 -1.75 -2.96", "B 0.00 -2.48 -2.96", "B 0.00 1.88 -2.96"]}}, "states_in_HSE06+D3(BJ)": {"flat": {"moment_of_the_cell_muB": 2.0, "highest_filled_and_lowest_empty_level_on_the_mesh_from_the_vacuum_eV": [-4.62, -2.72]}, "heaped": {"moment_of_the_cell_muB": 4.0, "highest_filled_and_lowest_empty_level_on_the_mesh_from_the_vacuum_eV": [-4.81, -2.88]}, "clean slab": {"band_edges_from_the_vacuum_on_a_3x3_mesh_through_Gamma_eV": [-6.57, -0.9]}, "D3's_part_of_heaped_less_flat_which_can_jump_with_coordination_eV": 0.08}, "lone_adatom": {"binding_against_the_free_atom_eV": {"r²SCAN+rVV10": 1.0, "PBEsol": 1.7, "rev-vdW-DF2": 1.36, "HSE06+D3(BJ)": 0.89}, "in_r²SCAN+rVV10": {"each_atom's_nearest_in_the_slab_ang": ["N 2.12, B 2.28, B 2.29"], "heights_over_the_clean_slab's_highest_atom_but_H_ang": [2.01], "largest_move_of_a_slab_atom_but_H_ang": 0.11, "bader_charge_e": 0.12, "atoms'_Hirshfeld_moments_muB": [0.9], "moment_of_the_cell_muB": 1.0, "highest_filled_and_lowest_empty_level_on_the_mesh_from_the_vacuum_eV": [-4.09, -2.95]}}, "free_atom's_unpaired_electrons": {"r²SCAN+rVV10": 3.0, "PBEsol": 3.0, "rev-vdW-DF2": 3.0, "HSE06+D3(BJ)": 3.0}, "bulk_metal_cohesive_energy_eV": {"r²SCAN+rVV10": 5.79, "PBEsol": 6.67, "rev-vdW-DF2": 6.11}, "clean_slab_in_r²SCAN+rVV10": {"band_edges_from_the_vacuum_on_a_3x3_mesh_through_Gamma_eV": [-6.04, -0.84]}, "run_times": ["relaxations with a learned potential, and not DFT, 6 runs (51 to 52 atoms): 1 to 10 s each on one shared H100.", "search for a cluster's structures on the learned potential PET-MAD-S v1.6.0, 2 runs (51 to 52 atoms): 136 to 238 s each on 8 vCPUs (AMD EPYC).", "search for a cluster's structures on the learned potential PET-OMat-S v1.0.0, 2 runs (51 to 52 atoms): 98 to 290 s each on 8 vCPUs (AMD EPYC).", "r²SCAN+rVV10 points of a first look at a cluster, in the DFT code, 8 runs (51 to 52 atoms): 50 to 250 s each on 8 vCPUs (AMD EPYC, AMD EPYC 9755, Intel Xeon).", "r²SCAN+rVV10 points of a first look at a cluster (first steps chosen on PET-MAD-S v1.6.0, corrected to them), in the DFT code, 5 runs (51 to 52 atoms): 155 to 776 s each on 8 vCPUs (AMD EPYC, Intel Xeon).", "r²SCAN+rVV10 points of a first look at a cluster (first steps chosen on PET-OMat-S v1.0.0, corrected to them), in the DFT code, 10 runs (51 to 52 atoms): 87 to 459 s each on 8 vCPUs (AMD EPYC, Intel Xeon).", "r²SCAN+rVV10 points that relax a cluster (first steps chosen on PET-OMat-S v1.0.0, corrected to them), in the DFT code, 4 runs (51 to 52 atoms): 166 to 534 s each on 8 vCPUs (AMD EPYC, Intel Xeon).", "r²SCAN+rVV10 points that relax a cluster, in the DFT code, 6 runs (51 to 52 atoms): 61 to 372 s each on 8 vCPUs (AMD EPYC, Intel Xeon).", "r²SCAN+rVV10 points that relax a cluster (first steps chosen on PET-MAD-S v1.6.0, corrected to them), in the DFT code, 2 runs (52 atoms): 59 to 164 s each on 8 vCPUs (AMD EPYC 9755, Intel Xeon).", "r²SCAN+rVV10 points that relax a cluster, with the search for lower states, in the DFT code, 2 runs (51 to 52 atoms): 273 to 284 s each on 16 vCPUs (AMD EPYC 9755, Intel Xeon).", "r²SCAN+rVV10 points that relax a cluster, with the search for lower states (first steps chosen on PET-MAD-S v1.6.0, corrected to them), in the DFT code (52 atoms): 240 s on 16 vCPUs (AMD EPYC).", "r²SCAN+rVV10 points that relax a cluster, with the search for lower states (first steps chosen on PET-OMat-S v1.0.0, corrected to them), in the DFT code, 2 runs (51 to 52 atoms): 314 to 569 s each on 16 vCPUs (AMD EPYC 9755, Intel Xeon).", "PBEsol points that relax a cluster, with the search for lower states, in the DFT code, 2 runs (51 to 52 atoms): 92 to 632 s each on 16 vCPUs (Intel Xeon).", "rev-vdW-DF2 points that relax a cluster, with the search for lower states, in the DFT code, 2 runs (51 to 52 atoms): 78 to 117 s each on 16 vCPUs (AMD EPYC, Intel Xeon).", "HSE06+D3(BJ) single point of a cluster on its slab, with the search for lower states, in the DFT code, 3 runs (51 to 52 atoms): 520 to 1,132 s each on 32 vCPUs (AMD EPYC, AMD EPYC 9755, Intel Xeon).", "r²SCAN+rVV10 single points of a cluster lifted off its slab, with the search for lower states, in the DFT code, 2 runs (2 atoms): 259 to 397 s each on 8 vCPUs (AMD EPYC 9755).", "PBEsol points that relax a cluster, with the search for lower states (first steps chosen on PET-OMat-S v1.0.0, corrected to them), in the DFT code (52 atoms): 465 s on 16 vCPUs (Intel Xeon).", "rev-vdW-DF2 points that relax a cluster, with the search for lower states (first steps chosen on PET-OMat-S v1.0.0, corrected to them), in the DFT code (52 atoms): 1,083 s on 16 vCPUs (Intel Xeon).", "r²SCAN+rVV10 scan of a sheet's lattice constant in the DFT code (2 atoms): 7 s on 8 vCPUs (AMD EPYC).", "r²SCAN+rVV10 relaxation of a clean slab (50 atoms): 45 s on 16 vCPUs (AMD EPYC).", "test of whether clusters break a slab's bonds, on the learned potential PET-MAD-S v1.6.0 (54 atoms): 120 s on 4 vCPUs (AMD EPYC).", "test of whether clusters break a slab's bonds, on the learned potential PET-OMat-S v1.0.0 (54 atoms): 76 s on 4 vCPUs (AMD EPYC).", "drawing of a cluster's random starts, 14 runs (51 to 56 atoms): 2 to 3 s each on 4 vCPUs (AMD EPYC).", "PBEsol scan of a sheet's lattice constant in the DFT code (2 atoms): 7 s on 8 vCPUs (AMD EPYC).", "PBEsol relaxation of a clean slab, 2 runs (50 atoms): 6 to 28 s each on 16 vCPUs (AMD EPYC).", "rev-vdW-DF2 scan of a sheet's lattice constant in the DFT code (2 atoms): 8 s on 8 vCPUs (AMD EPYC).", "rev-vdW-DF2 relaxation of a clean slab, 2 runs (50 atoms): 8 to 46 s each on 16 vCPUs (AMD EPYC).", "r²SCAN+rVV10 single point of a clean slab, with the search for lower states, in the DFT code (50 atoms): 43 s on 16 vCPUs (AMD EPYC).", "r²SCAN+rVV10 states of a free atom in the DFT code (1 atoms): 51 s on 8 vCPUs (AMD EPYC).", "r²SCAN+rVV10 relaxation of a bulk metal in the DFT code (1 atoms): 11 s on 8 vCPUs (AMD EPYC).", "r²SCAN+rVV10 single point of a clean slab, for its band edges, in the DFT code (50 atoms): 10 s on one H200.", "PBEsol single point of a clean slab, with the search for lower states, in the DFT code (50 atoms): 32 s on 16 vCPUs (AMD EPYC).", "PBEsol states of a free atom in the DFT code (1 atoms): 18 s on 8 vCPUs (AMD EPYC).", "PBEsol relaxation of a bulk metal in the DFT code (1 atoms): 8 s on 8 vCPUs (AMD EPYC).", "rev-vdW-DF2 single point of a clean slab, with the search for lower states, in the DFT code (50 atoms): 36 s on 16 vCPUs (AMD EPYC).", "rev-vdW-DF2 states of a free atom in the DFT code (1 atoms): 38 s on 8 vCPUs (AMD EPYC).", "rev-vdW-DF2 relaxation of a bulk metal in the DFT code (1 atoms): 8 s on 8 vCPUs (AMD EPYC).", "HSE06+D3(BJ) single point of a clean slab, with the search for lower states, in the DFT code (50 atoms): 21 s on one H100.", "HSE06+D3(BJ) states of a free atom in the DFT code (1 atoms): 57 s on 8 vCPUs (AMD EPYC).", "HSE06+D3(BJ) single point of a clean slab, for its band edges, in the DFT code (50 atoms): 11 s on one H200."]}